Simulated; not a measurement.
{"formula": "Fr4RbHg3F12", "space_group": "Im-3m", "property": "band gap", "method": {"name": "HSE06, without phonons or spin–orbit coupling", "program": "dft", "known_error": "In our tests HSE06 and r²SCAN disagreed on which magnets are half-metals, as on Co₂MnSi and Co₂FeSi, and we have no test of one spin's gap against measurement."}, "notes": ["HSE06 exaggerates a metal's splitting of the spins, and can make a half-metal of one that really has no such gap, or no moments.", "The calculation keeps the crystal's symmetry, so it could miss a gap that needs orbitals or charges to order, or atoms to pair.", "The remaining notes are on the crystal's structure and ground state.", "Nearly all the compounds of Fr from which the hull is built are copies of like elements' compounds, so a missing competing phase is likelier than usual.", "Without a U, r²SCAN can turn an insulating oxide or halide with moments into a metal.", "r²SCAN can give a metal moments that are too large, or that the real one lacks, and can choose the wrong order."], "caution": "The crystal's structure or ground state is in some doubt; see the notes after the results.", "values": {"band_gap_eV": 0.0, "gap_of_one_spin_eV": 4.28, "sizes_of_the_largest_moments_within_atomic_spheres_μB": {"Hg": 0.12}}, "structure": {"cell": {"a": 9.431}, "sites": [["Fr", "8c", 0.25, 0.25, 0.25], ["Rb", "2a", 0, 0, 0], ["Hg", "6b", 0, 0.5, 0.5], ["F", "12d", 0.25, 0, 0.5], ["F", "12e", 0.2774, 0, 0]], "relaxed_in": "r²SCAN", "starting_structure": "a guess, made by putting other elements into another crystal's structure, with its cell estimated from like compounds, by learned potentials and a fit to DFT's volumes"}, "ground_state": {"method": "r²SCAN", "program": "dft", "energy_above_hull_meV_per_atom": 0, "band_gap_eV": 0.0, "band_gap_with_spin_orbit_eV": 0.0, "magnetic_order": "ferromagnetic", "kind_of_order_is_decided_in_this_method": false}, "notes_on_the_results": {"notes": ["It is a half-metal in HSE06: the majority spin has a gap of 4.28 eV, with the Fermi level about 0.7 eV above the gap's lower edge.", "In r²SCAN it is a half-metal too.", "The remaining notes are on the crystal's structure and ground state.", "The ground state's Fermi level lies about 0.2 eV below a gap of about 2.7 eV, with 1 hole between them for every 20 atoms. A functional without exact exchange, or a high symmetry, can spread out a carrier that the real crystal traps."]}, "run_times": {"this_property": ["HSE06 single point with band energies (20 atoms, 2×2×2 k-mesh, bands at 3 k-points, spin-polarised): 26 s on 32 vCPUs (Intel Xeon)."]}}